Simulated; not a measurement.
{"formula": "IrO2F", "space_group": "Cc", "property": "phonon spectrum", "method": {"name": "harmonic phonons by finite displacements in r²SCAN", "program": "The DFT code for the forces and phonopy 4.13 for the dynamical matrices, with our own scripts for the force constants, their interpolation and the sums", "known_error": "In our tests on crystals that r²SCAN makes metals without moments, the entropy at 298 K was typically 2% from the measured one and at worst 13% too low (13 crystals), the highest optical frequency at Γ, without any longitudinal shift, typically 4% and at worst 14% (14), and the zone's boundary wasn't tested. Those tests had phonopy's usual interpolation, and not this one, which hasn't been tested against measurement. It's least sure for the softest sound waves, which it can make too stiff or too soft, and so for the displacements, above all in layers, chains or molecules."}, "notes": ["The force constants are from frozen waves at 6 distinct wavevectors, on a superlattice that is at least 9 Å across. One further wave was calculated apart, and the interpolation doesn't use it.", "The electrons are smeared by 0.15 eV, which weakens any anomaly that comes from the Fermi surface.", "On a superlattice under 10 Å across the displacements may be off by 5% or more, since it has few of the long waves on which they rest.", "The sums over the modes are given whether or not the crystal survives to each temperature, and leave out anharmonicity, thermal expansion and the electrons' part.", "The k-points can move a metal's low modes far: in our tests a denser mesh raised one by half in one metal, and made a large imaginary one real in another.", "An instability that the Fermi surface causes between the calculated wavevectors could be missed, as could a weak one to a uniform strain.", "The Debye temperature is that of a Debye spectrum with the same mean frequency, and can lie far from the usual one, which rests on the sound waves.", "Wavevectors q are in the reciprocal axes of the conventional cell.", "The values leave out spin–orbit coupling."], "caution": "Some of these results are doubtful; see the notes after them.", "structure": {"cell": {"a": 8.329, "b": 4.998, "c": 5.238, "beta": 122.53}, "sites": [["Ir", "4a", 0, 0.2225, 0], ["O", "4a", 0.0599, 0.0965, 0.7184], ["O", "4a", 0.2394, 0.3669, 0.2475], ["F", "4a", 0.4192, 0.0779, 0.7555]], "relaxed_in": "r²SCAN", "starting_structure": "a guess, made by putting other elements into another crystal's structure, and relaxing or resizing it with learned potentials"}, "values": {"has_imaginary_modes": false, "highest_frequency_cm-1": 793, "optical_frequencies_at_gamma_cm-1": [195, 199, 204, 220, 228, 228, 263, 315, 317, 328, 354, 379, 391, 458, 470, 515, 540, 717, 728, 761, 762], "frequencies_at_zone_boundary_cm-1": {"q = (1, 0, 0)": [67, 93, 121, 166, 195, 205, 234, 244, 259, 284, 326, 336, 357, 358, 380, 400, 450, 464, 530, 545, 719, 744, 758, 768], "q = (1/2, 1/2, 1/2)": [76, 87, 118, 157, 174, 187, 203, 206, 260, 280, 324, 331, 339, 358, 379, 407, 456, 463, 536, 544, 727, 737, 758, 767], "q = (1/2, 1/2, 0)": [115, 117, 128, 153, 167, 173, 222, 242, 252, 291, 328, 330, 352, 364, 385, 391, 459, 476, 507, 543, 741, 745, 773, 793], "q = (0, 0, 1/2)": [116, 116, 139, 139, 165, 165, 230, 230, 274, 274, 329, 329, 352, 352, 388, 388, 470, 470, 527, 527, 739, 739, 783, 783], "q = (1, 0, 1/2)": [120, 120, 144, 144, 160, 160, 221, 221, 291, 291, 315, 315, 355, 355, 376, 376, 467, 467, 532, 532, 749, 749, 780, 780]}, "dispersion_cm-1": {"(ζ, 0, 0)": {"ζ = 0": [0, 0, 0, 195, 199, 204, 220, 228, 228, 263, 315, 317, 328, 354, 379, 391, 458, 470, 515, 540, 717, 728, 761, 762], "ζ = 1/4*": [30, 32, 73, 193, 197, 204, 228, 235, 238, 265, 308, 311, 337, 354, 379, 389, 456, 470, 518, 541, 724, 736, 762, 766], "ζ = 1/2*": [54, 58, 125, 187, 192, 201, 235, 242, 256, 274, 307, 312, 349, 354, 378, 387, 452, 469, 524, 542, 731, 743, 763, 775], "ζ = 3/4*": [64, 82, 147, 157, 192, 204, 237, 244, 259, 282, 319, 328, 356, 358, 378, 394, 450, 466, 529, 544, 726, 744, 760, 773], "ζ = 1": [67, 93, 121, 166, 195, 205, 234, 244, 259, 284, 326, 336, 357, 358, 380, 400, 450, 464, 530, 545, 719, 744, 758, 768]}, "(0, ζ, 0)": {"ζ = 0": [0, 0, 0, 195, 199, 204, 220, 228, 228, 263, 315, 317, 328, 354, 379, 391, 458, 470, 515, 540, 717, 728, 761, 762], "ζ = 1/4*": [43, 65, 65, 186, 196, 201, 214, 227, 238, 278, 320, 330, 342, 354, 375, 400, 459, 472, 508, 541, 727, 735, 763, 766], "ζ = 1/2*": [81, 116, 118, 161, 172, 183, 216, 234, 252, 303, 325, 333, 353, 370, 378, 403, 458, 474, 505, 543, 734, 743, 767, 774], "ζ = 3/4*": [93, 107, 118, 165, 180, 187, 229, 236, 262, 301, 319, 339, 354, 368, 385, 397, 451, 469, 520, 544, 726, 747, 759, 773], "ζ = 1": [67, 93, 121, 166, 195, 205, 234, 244, 259, 284, 326, 336, 357, 358, 380, 400, 450, 464, 530, 545, 719, 744, 758, 768]}, "(0, 0, ζ)": {"ζ = 0": [0, 0, 0, 195, 199, 204, 220, 228, 228, 263, 315, 317, 328, 354, 379, 391, 458, 470, 515, 540, 717, 728, 761, 762], "ζ = 1/8*": [33, 37, 44, 182, 194, 217, 218, 227, 239, 264, 313, 319, 336, 352, 381, 391, 458, 470, 516, 539, 722, 731, 762, 764], "ζ = 1/4*": [66, 71, 86, 168, 183, 208, 217, 236, 255, 268, 316, 326, 347, 348, 383, 390, 461, 472, 518, 536, 732, 736, 767, 771], "ζ = 3/8*": [96, 100, 120, 153, 168, 188, 222, 237, 268, 273, 323, 332, 347, 354, 386, 389, 466, 472, 522, 532, 738, 739, 777, 780], "ζ = 1/2": [116, 116, 139, 139, 165, 165, 230, 230, 274, 274, 329, 329, 352, 352, 388, 388, 470, 470, 527, 527, 739, 739, 783, 783]}}, "density_of_states": {"bin_width_cm-1": 40, "percent_of_modes": [0, 2, 7, 5, 10, 8, 5, 7, 11, 10, 1, 8, 2, 7, 0, 0, 0, 0, 9, 8]}, "mean_frequency_cm-1": 373, "mean_frequency_by_element_cm-1": {"Ir": 198, "O": 479, "F": 336}, "debye_temperature_of_the_mean_frequency_K": 716, "widest_gap_cm-1": 171, "branch_groups": [{"branches": 16, "range_cm-1": [0, 407], "kinetic_energy_percent": {"O": 39, "Ir": 35, "F": 26}}, {"branches": 2, "range_cm-1": [450, 476], "kinetic_energy_percent": {"F": 84, "O": 14}}, {"branches": 2, "range_cm-1": [504, 546], "kinetic_energy_percent": {"O": 83}}, {"branches": 2, "range_cm-1": [717, 749], "kinetic_energy_percent": {"O": 97}}, {"branches": 2, "range_cm-1": [757, 793], "kinetic_energy_percent": {"O": 96}}], "zero_point_energy_meV_per_atom": 69.4, "vibrational_free_energy_meV_per_atom": {"50 K": 69, "100 K": 68, "200 K": 60, "298 K": 44, "600 K": -39, "1000 K": -204}, "vibrational_entropy_J_per_K_mol_atoms": {"50 K": 1.0, "100 K": 4.2, "200 K": 11.8, "298 K": 18.5, "600 K": 33.3, "1000 K": 45.4}, "isochoric_heat_capacity_J_per_K_mol_atoms": {"50 K": 2.4, "100 K": 7.3, "200 K": 14.8, "298 K": 18.7, "600 K": 23.0, "1000 K": 24.2}, "isochoric_specific_heat_at_298_K_J_per_g_K": 0.308, "mean_on_site_force_constant_N_per_m": {"Ir": 645, "O": 260, "F": 140}, "rms_displacement_along_one_axis_at_298_K_Å": {"Ir": 0.053, "O": 0.08, "F": 0.083}, "rms_displacement_along_one_axis_at_0_K_Å": {"Ir": 0.025, "O": 0.054, "F": 0.056}, "rms_displacement_by_axis_at_298_K_Å": {"Ir": {"a": 0.051, "b": 0.056, "c": 0.055}, "O": {"a": 0.076, "b": 0.083, "c": 0.082}, "F": {"a": 0.08, "b": 0.082, "c": 0.079}}}, "ground_state": {"method": "r²SCAN", "program": "dft", "energy_above_hull_meV_per_atom": 54, "magnetic_order": "none"}, "notes_on_the_results": {"notes": ["For the interpolation, each force constant is shared among its pair's periodic images, with weights that fall as the seventh power of their distance, and the shares are then adjusted to meet Born and Huang's conditions of rotational invariance and zero stress. That leaves the modes at the superlattice's own wavevectors as they were calculated.", "Calculated apart, the lowest mode is 18 cm⁻¹ at q = (1/8, 1/8, −1/8), where the interpolation gives 20.", "The zone's boundary is listed only where a wave doubles the cell. The softest mode there has 84% of its kinetic energy on Ir, and moves the atoms mostly along c.", "It's calculated as a metal, without LO–TO splitting, so if the real crystal has a gap, the top of each band of modes may be too low.", "The dispersion's lines are in the reciprocal axes of the conventional cell, and run from Γ up to the wave that doubles the primitive cell. A point with * is interpolated, which is least sure for the lowest branches, and can make a real mode imaginary, or an imaginary one real. On a superlattice under 10 Å across, a low mode with * can be off by half or more, as one was in our test of HfVGe.", "The remaining notes are on the crystal's structure and ground state.", "The ground state's bands, in r²SCAN, touch or overlap only slightly, and that functional can close a real gap.", "Spin–orbit coupling takes the ground state's density of states at the Fermi level from 0.14 to 0.28 per eV per atom."]}, "run_times": {"this_property": ["r²SCAN single point, 136 runs: from 9 s (8 atoms, 10×10×10 k-mesh) to 4.0 min (64 atoms, 140 k-points) on 16 vCPUs, summing to 85 min.", "phonopy, phonon spectrum and thermal properties from given force constants (8 atoms): 2 s on 4 vCPUs (AMD EPYC).", "phonopy, phonon spectrum and thermal properties from given force constants (8 atoms): 3 s on 1 vCPU (Intel Xeon).", "phonopy, phonon density of states from given force constants (8 atoms): 1 s on 1 vCPU (Intel Xeon).", "phonopy, phonon dispersion from given force constants (8 atoms): 1 s on 1 vCPU (Intel Xeon).", "Together these used 23 vCPU-hours."]}}